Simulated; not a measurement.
{"formula": "Y2VNi9", "space_group": "P4/mmm", "property": "Bader charges", "method": {"name": "r²SCAN, with Bader's analysis of the density", "program": "our DFT code", "known_error": "In our tests on over 100 crystals, our DFT code's and VASP's mean charges of an element differed by 0.01 e in the median, and by about 0.3 e at most, in perchlorates, where our DFT code's match a calculation with all the electrons."}, "notes": ["Sites are numbered by element in the order of the structure's list, and are given only where an element's atoms differ by 0.05 e or more.", "A Bader charge is not an oxidation state: in a salt it's usually smaller, and in an alloy it also counts how the atoms share the space.", "Our own script averages the atoms' charges, and gives any maximum of the density on a bond between two like atoms of a non-metal or metalloid to those atoms.", "Electrons between the atoms, as in an electride, count as an atom's unless the density has a maximum there."], "structure": {"cell": {"a": 3.726, "c": 11.131}, "sites": [["Y", "2g", 0, 0, 0.3261], ["V", "1a", 0, 0, 0], ["Ni", "1c", 0.5, 0.5, 0], ["Ni", "2e", 0, 0.5, 0.5], ["Ni", "2h", 0.5, 0.5, 0.3194], ["Ni", "4i", 0, 0.5, 0.1418]], "relaxed_in": "r²SCAN", "starting_structure": "a guess, made by putting other elements into a known structure and scaling its cell"}, "values": {"mean_charges_e": {"Y": 1.49, "V": 1.13, "Ni": -0.46}, "charges_of_unlike_sites_e": {"Ni1": -0.28, "Ni2": -0.5, "Ni3": -0.54, "Ni4": -0.44}, "mean_basin_volumes_Å3": {"Y": 12.7, "V": 9.3, "Ni": 13.3}}, "ground_state": {"method": "r²SCAN", "program": "our DFT code", "energy_above_hull_meV_per_atom": 136, "magnetic_order": "none"}, "run_times": {"this_property": ["Our DFT code, r²SCAN single point with Bader charges (12 atoms, 588 k-points): 2.0 min on 4 vCPUs (Intel Xeon)."]}}